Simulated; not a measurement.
{"series": "Thermal ALD from Co(acac)2 and Si2Cl6 and then H2", "what_changes": "the film or its face", "about": "These values are gathered from the members' own records, and the series may have further members that aren't given here. A pair of members is compared in the methods that have both. The methods disagree on it if two put it in opposite orders, each by more than any stated margin, and it's otherwise too close to tell if one is within that margin. Signs are counted likewise. A percentage is null where the mean size is within the margin. Agreement between methods doesn't show that they're right.", "quantities": [{"quantity": "the lowest temperature at which the precursor by itself goes on depositing its metal, or a carbide, nitride, oxide or phosphide of it, in K", "methods_and_checks": ["Our own mean-field simulations of thermal ALD on one face of the film, every 25 °C from 50 to 650 °C, with rate constants from plane-wave DFT: rev-vdW-DF2's structures and vibrations, and each functional's single points. Doses are 10 Pa of the precursor for 2 s and 100 Pa of each co-reactant for 10 s. optB88-vdW is close kin to rev-vdW-DF2, and RPBE has no dispersion, which can give a molecule a false barrier to landing. The model has only the film's own surface and buries free carbon only where a quantity says so, so it can miss the decomposition that ends a real window. It assumes that by-products never return, so that an uphill cycle can run, that a dose of Si or B limits itself, and that just one layer of a compound film can react in a cycle, and mixes freely. It also assumes that H and a co-reactant's own species don't crowd the precursor's, though in DFT's layers they do. Many windows rest on that, so a note gives rev-vdW-DF2's value with shared crowding where it differs. Each cycle has its own list of steps, whose choice can change a carbon-bearing precursor's growth hundreds of times, and decide whether there is any. A full layer can jam, since a step's products need their whole size in it, which can give a false lack of growth. Growth can be very sensitive to those sizes: making one residue 7% smaller cut one cycle's a hundredfold, and giving fragments that differ only in H their own sizes, in place of one, moved some onsets by over 200 K, in several functionals alike. Growth counts as the film's where it's near its composition, the precursor doesn't go on depositing with its residues, and no one foreign solid stays favoured, with over one atom a nm² of its foreign elements on the face, through all the doses (in unlimited growth, the precursor's) of the last cycle, or of most of the last ones where they swing. One usually is after some dose, so a real film may be impure. Growth doesn't count as self-limited where a longer dose of the precursor, or of a co-reactant with Al or Zn, was found to raise the deposit steeply, to several layers. All four functionals put every checked deposition from a halide, a carbonyl or RuO4 too far uphill, by about half of its enthalpy's mean size, so a lack of growth, or etching, may be false even where they agree. This model missed our pass mark against published processes (70% of each outcome right, and temperatures within 50 K, better than guessing their median and 75% in order). So did an earlier version, whose cases guided its changes. It ran at its own doses, on flat faces, and is fitted to no case, but wasn't built blind to any. Growth counted, self-limited or not, at any temperature that the paper tried, unless one foreign solid stayed favoured. The figures are rev-vdW-DF2's. Its new cases are too few for a pass. Of 6 processes that grew the metal, it grew it in 3, but all of those are just old cases with one more dose. In 6 that grew an oxide or a nitride, it grew no metal, but nothing else either. For 7 precursors, its temperatures of decomposition were a mean 219 K from the published ones (42% of the absolute temperature; +162 K with its sign), or 120 K (23%; +40 K) if their carbon can become graphite, against 85 K for guessing their median. Many of the published ones are only upper bounds, and one is disputed. On the old cases, which are no test of the changes, it grew the metal in 19 of the 24 that did (RPBE in 4, and rev-vdW-DF2 in 2 if every adsorbate crowds every other), and wrongly in 3 of the 11 that didn't. It was off by 78 K (16%; +58 K) in 18 lowest reported temperatures of growth, against 47 K for guessing, and by 267 K (50%; +255 K) in 8 of decomposition, or 126 K (24%; +37 K) with graphite, against 86 K. Temperatures outside 50 to 650 °C count as those ends, and without graphite 9 of the 15 precursors didn't decompose below 650 °C. Most of the processes that grew the metal burn the ligands of Ru, Rh or Ir, and none confirms the model's growth from a chloride, or of a silicide or an aluminide. The model also missed our pass mark on published processes for Co, Cu, Ni, Pt, W and four nitrides, with no silicide or aluminide among them. They were listed beforehand, but the model was then changed after runs on closely related cycles, and a few weren't calculated. In rev-vdW-DF2 it grew the metal in 13 of 15 that did (7 if every adsorbate crowds every other, and 4 in RPBE), though two of those were only a Cu precursor's own decomposition. The count stayed at 13 until more of nitrogen's steps were added, which made it 14, but that came after these results had been seen, so the gain is no test. It grew the metal in just 2 of 12 more that had been set aside as poorer tests. It grew a conducting nitride in 2 of 10 that did, and only from 450 °C. Of 28 that gave an oxide, another nitride or nothing, it wrongly grew the conductor in 11 (4 with that crowding), and nothing in 14. With O₂ or O₃ as the only co-reactant, all 12 processes of Co, Cu, Ni and W really gave oxides, but it gave the metal in 7. It was off by a mean 122 K (23% of the absolute temperature; +89 K with its sign) in 11 lowest reported temperatures of growth, most of all on the nitrides, against 79 K for guessing their median. In 11 temperatures of decomposition, many only bounds and none on Cu or Ni, it was off by 264 K (51%; +264 K), or 135 K (26%; +84 K) with graphite, against 66 K. Those figures count as 650 °C the 2 that didn't grow below that, and the 7 that didn't decompose (1 with graphite)."], "members": [{"member": "CoSi(100)", "note": "No temperature can be given in r²SCAN+rVV10, optB88-vdW and RPBE. With shared crowding, 648 K. Any metal from the precursor by itself grows at this compound face's rates, though it would soon cover the face, so such growth may be false. The precursor's carbon has no sink in the model's main runs, so any that stays shuts the face, and limits the growth by assumption. A lack of deposition by the precursor alone, or a window's upper end, is therefore no sign that it's stable. In the other limit, if its carbon can also become graphite with no barrier, which may be too easy, the precursor alone still stops up to 650 °C in rev-vdW-DF2. Other residues, or fragments that don't reach bare C, can still shut the face, so that is no sign of stability either. Each functional takes free Co(acac)2 at its own lowest spin, with 1 unpaired electron in rev-vdW-DF2, but 3 in r²SCAN+rVV10. On the face they all began from rev-vdW-DF2's spin, so one that favours another may bind it too weakly, by up to several tenths of an eV.", "rev-vdW-DF2": 773.0}, {"member": "CoSi₂(110)", "note": "No temperature can be given in rev-vdW-DF2, r²SCAN+rVV10, optB88-vdW and RPBE. The precursor's carbon has no sink in the model's main runs, so any that stays shuts the face, and limits the growth by assumption. A lack of deposition by the precursor alone, or a window's upper end, is therefore no sign that it's stable. In the other limit, if its carbon can also become graphite with no barrier, which may be too easy, the precursor alone still stops up to 650 °C in rev-vdW-DF2. Other residues, or fragments that don't reach bare C, can still shut the face, so that is no sign of stability either. Each functional takes free Co(acac)2 at its own lowest spin, with 1 unpaired electron in rev-vdW-DF2, but 3 in r²SCAN+rVV10. On the face they all began from rev-vdW-DF2's spin, so one that favours another may bind it too weakly, by up to several tenths of an eV. Near or below the simulated amounts of O*, DFT's layers rebuild the face or react, so their saturation is unsure, and a real face may go on reacting."}, {"member": "CoSi₂(111)", "note": "No temperature can be given in RPBE. With shared crowding, 773 K. Any metal from the precursor by itself grows at this compound face's rates, though it would soon cover the face, so such growth may be false. The precursor's carbon has no sink in the model's main runs, so any that stays shuts the face, and limits the growth by assumption. A lack of deposition by the precursor alone, or a window's upper end, is therefore no sign that it's stable. In the other limit, if its carbon can also become graphite with no barrier, which may be too easy, the precursor alone still stops up to 650 °C in rev-vdW-DF2. Other residues, or fragments that don't reach bare C, can still shut the face, so that is no sign of stability either. Each functional takes free Co(acac)2 at its own lowest spin, with 1 unpaired electron in rev-vdW-DF2, but 3 in r²SCAN+rVV10. On the face they all began from rev-vdW-DF2's spin, so one that favours another may bind it too weakly, by up to several tenths of an eV. Near or below the simulated amounts of O*, DFT's layers rebuild the face or react, so their saturation is unsure, and a real face may go on reacting.", "rev-vdW-DF2": 748.0, "r²SCAN+rVV10": 823.0, "optB88-vdW": 798.0}]}, {"quantity": "the lowest temperature at which one dose of the precursor by itself leaves a C atom a nm² in broken ligands, in K", "methods_and_checks": ["Our own mean-field simulations of thermal ALD on one face of the film, every 25 °C from 50 to 650 °C, with rate constants from plane-wave DFT: rev-vdW-DF2's structures and vibrations, and each functional's single points. Doses are 10 Pa of the precursor for 2 s and 100 Pa of each co-reactant for 10 s. optB88-vdW is close kin to rev-vdW-DF2, and RPBE has no dispersion, which can give a molecule a false barrier to landing. The model has only the film's own surface and buries free carbon only where a quantity says so, so it can miss the decomposition that ends a real window. It assumes that by-products never return, so that an uphill cycle can run, that a dose of Si or B limits itself, and that just one layer of a compound film can react in a cycle, and mixes freely. It also assumes that H and a co-reactant's own species don't crowd the precursor's, though in DFT's layers they do. Many windows rest on that, so a note gives rev-vdW-DF2's value with shared crowding where it differs. Each cycle has its own list of steps, whose choice can change a carbon-bearing precursor's growth hundreds of times, and decide whether there is any. A full layer can jam, since a step's products need their whole size in it, which can give a false lack of growth. Growth can be very sensitive to those sizes: making one residue 7% smaller cut one cycle's a hundredfold, and giving fragments that differ only in H their own sizes, in place of one, moved some onsets by over 200 K, in several functionals alike. Growth counts as the film's where it's near its composition, the precursor doesn't go on depositing with its residues, and no one foreign solid stays favoured, with over one atom a nm² of its foreign elements on the face, through all the doses (in unlimited growth, the precursor's) of the last cycle, or of most of the last ones where they swing. One usually is after some dose, so a real film may be impure. Growth doesn't count as self-limited where a longer dose of the precursor, or of a co-reactant with Al or Zn, was found to raise the deposit steeply, to several layers. All four functionals put every checked deposition from a halide, a carbonyl or RuO4 too far uphill, by about half of its enthalpy's mean size, so a lack of growth, or etching, may be false even where they agree. This model missed our pass mark against published processes (70% of each outcome right, and temperatures within 50 K, better than guessing their median and 75% in order). So did an earlier version, whose cases guided its changes. It ran at its own doses, on flat faces, and is fitted to no case, but wasn't built blind to any. Growth counted, self-limited or not, at any temperature that the paper tried, unless one foreign solid stayed favoured. The figures are rev-vdW-DF2's. Its new cases are too few for a pass. Of 6 processes that grew the metal, it grew it in 3, but all of those are just old cases with one more dose. In 6 that grew an oxide or a nitride, it grew no metal, but nothing else either. For 7 precursors, its temperatures of decomposition were a mean 219 K from the published ones (42% of the absolute temperature; +162 K with its sign), or 120 K (23%; +40 K) if their carbon can become graphite, against 85 K for guessing their median. Many of the published ones are only upper bounds, and one is disputed. On the old cases, which are no test of the changes, it grew the metal in 19 of the 24 that did (RPBE in 4, and rev-vdW-DF2 in 2 if every adsorbate crowds every other), and wrongly in 3 of the 11 that didn't. It was off by 78 K (16%; +58 K) in 18 lowest reported temperatures of growth, against 47 K for guessing, and by 267 K (50%; +255 K) in 8 of decomposition, or 126 K (24%; +37 K) with graphite, against 86 K. Temperatures outside 50 to 650 °C count as those ends, and without graphite 9 of the 15 precursors didn't decompose below 650 °C. Most of the processes that grew the metal burn the ligands of Ru, Rh or Ir, and none confirms the model's growth from a chloride, or of a silicide or an aluminide. The model also missed our pass mark on published processes for Co, Cu, Ni, Pt, W and four nitrides, with no silicide or aluminide among them. They were listed beforehand, but the model was then changed after runs on closely related cycles, and a few weren't calculated. In rev-vdW-DF2 it grew the metal in 13 of 15 that did (7 if every adsorbate crowds every other, and 4 in RPBE), though two of those were only a Cu precursor's own decomposition. The count stayed at 13 until more of nitrogen's steps were added, which made it 14, but that came after these results had been seen, so the gain is no test. It grew the metal in just 2 of 12 more that had been set aside as poorer tests. It grew a conducting nitride in 2 of 10 that did, and only from 450 °C. Of 28 that gave an oxide, another nitride or nothing, it wrongly grew the conductor in 11 (4 with that crowding), and nothing in 14. With O₂ or O₃ as the only co-reactant, all 12 processes of Co, Cu, Ni and W really gave oxides, but it gave the metal in 7. It was off by a mean 122 K (23% of the absolute temperature; +89 K with its sign) in 11 lowest reported temperatures of growth, most of all on the nitrides, against 79 K for guessing their median. In 11 temperatures of decomposition, many only bounds and none on Cu or Ni, it was off by 264 K (51%; +264 K), or 135 K (26%; +84 K) with graphite, against 66 K. Those figures count as 650 °C the 2 that didn't grow below that, and the 7 that didn't decompose (1 with graphite)."], "members": [{"member": "CoSi(100)", "note": "None up to 923 K in RPBE. Perhaps lower in rev-vdW-DF2, r²SCAN+rVV10 and optB88-vdW. Any metal from the precursor by itself grows at this compound face's rates, though it would soon cover the face, so such growth may be false. The precursor's carbon has no sink in the model's main runs, so any that stays shuts the face, and limits the growth by assumption. A lack of deposition by the precursor alone, or a window's upper end, is therefore no sign that it's stable. In the other limit, if its carbon can also become graphite with no barrier, which may be too easy, the precursor alone still stops up to 650 °C in rev-vdW-DF2. Other residues, or fragments that don't reach bare C, can still shut the face, so that is no sign of stability either. Each functional takes free Co(acac)2 at its own lowest spin, with 1 unpaired electron in rev-vdW-DF2, but 3 in r²SCAN+rVV10. On the face they all began from rev-vdW-DF2's spin, so one that favours another may bind it too weakly, by up to several tenths of an eV.", "rev-vdW-DF2": 323.0, "r²SCAN+rVV10": 323.0, "optB88-vdW": 323.0}, {"member": "CoSi₂(110)", "note": "None up to 923 K in RPBE. Perhaps lower in rev-vdW-DF2, r²SCAN+rVV10 and optB88-vdW. The precursor's carbon has no sink in the model's main runs, so any that stays shuts the face, and limits the growth by assumption. A lack of deposition by the precursor alone, or a window's upper end, is therefore no sign that it's stable. In the other limit, if its carbon can also become graphite with no barrier, which may be too easy, the precursor alone still stops up to 650 °C in rev-vdW-DF2. Other residues, or fragments that don't reach bare C, can still shut the face, so that is no sign of stability either. Each functional takes free Co(acac)2 at its own lowest spin, with 1 unpaired electron in rev-vdW-DF2, but 3 in r²SCAN+rVV10. On the face they all began from rev-vdW-DF2's spin, so one that favours another may bind it too weakly, by up to several tenths of an eV. Near or below the simulated amounts of O*, DFT's layers rebuild the face or react, so their saturation is unsure, and a real face may go on reacting.", "rev-vdW-DF2": 323.0, "r²SCAN+rVV10": 323.0, "optB88-vdW": 323.0}, {"member": "CoSi₂(111)", "note": "None up to 923 K in RPBE. Perhaps lower in rev-vdW-DF2, r²SCAN+rVV10 and optB88-vdW. Any metal from the precursor by itself grows at this compound face's rates, though it would soon cover the face, so such growth may be false. The precursor's carbon has no sink in the model's main runs, so any that stays shuts the face, and limits the growth by assumption. A lack of deposition by the precursor alone, or a window's upper end, is therefore no sign that it's stable. In the other limit, if its carbon can also become graphite with no barrier, which may be too easy, the precursor alone still stops up to 650 °C in rev-vdW-DF2. Other residues, or fragments that don't reach bare C, can still shut the face, so that is no sign of stability either. Each functional takes free Co(acac)2 at its own lowest spin, with 1 unpaired electron in rev-vdW-DF2, but 3 in r²SCAN+rVV10. On the face they all began from rev-vdW-DF2's spin, so one that favours another may bind it too weakly, by up to several tenths of an eV. Near or below the simulated amounts of O*, DFT's layers rebuild the face or react, so their saturation is unsure, and a real face may go on reacting.", "rev-vdW-DF2": 323.0, "r²SCAN+rVV10": 323.0, "optB88-vdW": 323.0}], "agreement": {"margin": 25.0, "all methods": {"on_each_member's_sign": {"agree": 3, "disagree": 0}, "on_each_pair's_order": {"agree": 0, "disagree": 0, "too_close_to_tell": 3}}, "r²SCAN+rVV10 against rev-vdW-DF2": {"on_each_member's_sign": {"agree": 3, "disagree": 0}, "on_each_pair's_order": {"agree": 0, "disagree": 0, "too_close_to_tell": 3}, "mean_difference": 0.0, "mean_absolute_difference_as_percent_of_the_mean_size": 0.0, "mean_absolute_difference_in_changes_between_members_as_percent_of_their_mean_size": null}, "optB88-vdW against rev-vdW-DF2": {"on_each_member's_sign": {"agree": 3, "disagree": 0}, "on_each_pair's_order": {"agree": 0, "disagree": 0, "too_close_to_tell": 3}, "mean_difference": 0.0, "mean_absolute_difference_as_percent_of_the_mean_size": 0.0, "mean_absolute_difference_in_changes_between_members_as_percent_of_their_mean_size": null}}}, {"quantity": "the width of the film's window of self-limited growth up to 400 °C, in K (25 for each temperature in it)", "methods_and_checks": ["Our own mean-field simulations of thermal ALD on one face of the film, every 25 °C from 50 to 650 °C, with rate constants from plane-wave DFT: rev-vdW-DF2's structures and vibrations, and each functional's single points. Doses are 10 Pa of the precursor for 2 s and 100 Pa of each co-reactant for 10 s. optB88-vdW is close kin to rev-vdW-DF2, and RPBE has no dispersion, which can give a molecule a false barrier to landing. The model has only the film's own surface and buries free carbon only where a quantity says so, so it can miss the decomposition that ends a real window. It assumes that by-products never return, so that an uphill cycle can run, that a dose of Si or B limits itself, and that just one layer of a compound film can react in a cycle, and mixes freely. It also assumes that H and a co-reactant's own species don't crowd the precursor's, though in DFT's layers they do. Many windows rest on that, so a note gives rev-vdW-DF2's value with shared crowding where it differs. Each cycle has its own list of steps, whose choice can change a carbon-bearing precursor's growth hundreds of times, and decide whether there is any. A full layer can jam, since a step's products need their whole size in it, which can give a false lack of growth. Growth can be very sensitive to those sizes: making one residue 7% smaller cut one cycle's a hundredfold, and giving fragments that differ only in H their own sizes, in place of one, moved some onsets by over 200 K, in several functionals alike. Growth counts as the film's where it's near its composition, the precursor doesn't go on depositing with its residues, and no one foreign solid stays favoured, with over one atom a nm² of its foreign elements on the face, through all the doses (in unlimited growth, the precursor's) of the last cycle, or of most of the last ones where they swing. One usually is after some dose, so a real film may be impure. Growth doesn't count as self-limited where a longer dose of the precursor, or of a co-reactant with Al or Zn, was found to raise the deposit steeply, to several layers. All four functionals put every checked deposition from a halide, a carbonyl or RuO4 too far uphill, by about half of its enthalpy's mean size, so a lack of growth, or etching, may be false even where they agree. This model missed our pass mark against published processes (70% of each outcome right, and temperatures within 50 K, better than guessing their median and 75% in order). So did an earlier version, whose cases guided its changes. It ran at its own doses, on flat faces, and is fitted to no case, but wasn't built blind to any. Growth counted, self-limited or not, at any temperature that the paper tried, unless one foreign solid stayed favoured. The figures are rev-vdW-DF2's. Its new cases are too few for a pass. Of 6 processes that grew the metal, it grew it in 3, but all of those are just old cases with one more dose. In 6 that grew an oxide or a nitride, it grew no metal, but nothing else either. For 7 precursors, its temperatures of decomposition were a mean 219 K from the published ones (42% of the absolute temperature; +162 K with its sign), or 120 K (23%; +40 K) if their carbon can become graphite, against 85 K for guessing their median. Many of the published ones are only upper bounds, and one is disputed. On the old cases, which are no test of the changes, it grew the metal in 19 of the 24 that did (RPBE in 4, and rev-vdW-DF2 in 2 if every adsorbate crowds every other), and wrongly in 3 of the 11 that didn't. It was off by 78 K (16%; +58 K) in 18 lowest reported temperatures of growth, against 47 K for guessing, and by 267 K (50%; +255 K) in 8 of decomposition, or 126 K (24%; +37 K) with graphite, against 86 K. Temperatures outside 50 to 650 °C count as those ends, and without graphite 9 of the 15 precursors didn't decompose below 650 °C. Most of the processes that grew the metal burn the ligands of Ru, Rh or Ir, and none confirms the model's growth from a chloride, or of a silicide or an aluminide. The model also missed our pass mark on published processes for Co, Cu, Ni, Pt, W and four nitrides, with no silicide or aluminide among them. They were listed beforehand, but the model was then changed after runs on closely related cycles, and a few weren't calculated. In rev-vdW-DF2 it grew the metal in 13 of 15 that did (7 if every adsorbate crowds every other, and 4 in RPBE), though two of those were only a Cu precursor's own decomposition. The count stayed at 13 until more of nitrogen's steps were added, which made it 14, but that came after these results had been seen, so the gain is no test. It grew the metal in just 2 of 12 more that had been set aside as poorer tests. It grew a conducting nitride in 2 of 10 that did, and only from 450 °C. Of 28 that gave an oxide, another nitride or nothing, it wrongly grew the conductor in 11 (4 with that crowding), and nothing in 14. With O₂ or O₃ as the only co-reactant, all 12 processes of Co, Cu, Ni and W really gave oxides, but it gave the metal in 7. It was off by a mean 122 K (23% of the absolute temperature; +89 K with its sign) in 11 lowest reported temperatures of growth, most of all on the nitrides, against 79 K for guessing their median. In 11 temperatures of decomposition, many only bounds and none on Cu or Ni, it was off by 264 K (51%; +264 K), or 135 K (26%; +84 K) with graphite, against 66 K. Those figures count as 650 °C the 2 that didn't grow below that, and the 7 that didn't decompose (1 with graphite)."], "members": [{"member": "CoSi(100)", "note": "Any metal from the precursor by itself grows at this compound face's rates, though it would soon cover the face, so such growth may be false. The precursor's carbon has no sink in the model's main runs, so any that stays shuts the face, and limits the growth by assumption. A lack of deposition by the precursor alone, or a window's upper end, is therefore no sign that it's stable. In the other limit, if its carbon can also become graphite with no barrier, which may be too easy, the precursor alone still stops up to 650 °C in rev-vdW-DF2. Other residues, or fragments that don't reach bare C, can still shut the face, so that is no sign of stability either. Each functional takes free Co(acac)2 at its own lowest spin, with 1 unpaired electron in rev-vdW-DF2, but 3 in r²SCAN+rVV10. On the face they all began from rev-vdW-DF2's spin, so one that favours another may bind it too weakly, by up to several tenths of an eV. At 275 °C in rev-vdW-DF2 the cycles don't settle, but swing, and their mean is given. Such swings need the model's uniform layer, and may not be real. In rev-vdW-DF2 at 350 °C a dose converts or removes nearly all of the main solid in the one layer within reach, so with a deeper reach it might go on.", "rev-vdW-DF2": 0.0, "r²SCAN+rVV10": 0.0, "optB88-vdW": 0.0, "RPBE": 0.0}, {"member": "CoSi₂(110)", "note": "The precursor's carbon has no sink in the model's main runs, so any that stays shuts the face, and limits the growth by assumption. A lack of deposition by the precursor alone, or a window's upper end, is therefore no sign that it's stable. In the other limit, if its carbon can also become graphite with no barrier, which may be too easy, the precursor alone still stops up to 650 °C in rev-vdW-DF2. Other residues, or fragments that don't reach bare C, can still shut the face, so that is no sign of stability either. Each functional takes free Co(acac)2 at its own lowest spin, with 1 unpaired electron in rev-vdW-DF2, but 3 in r²SCAN+rVV10. On the face they all began from rev-vdW-DF2's spin, so one that favours another may bind it too weakly, by up to several tenths of an eV. Near or below the simulated amounts of O*, DFT's layers rebuild the face or react, so their saturation is unsure, and a real face may go on reacting.", "rev-vdW-DF2": 0.0, "r²SCAN+rVV10": 0.0, "optB88-vdW": 0.0, "RPBE": 0.0}, {"member": "CoSi₂(111)", "note": "Any metal from the precursor by itself grows at this compound face's rates, though it would soon cover the face, so such growth may be false. The precursor's carbon has no sink in the model's main runs, so any that stays shuts the face, and limits the growth by assumption. A lack of deposition by the precursor alone, or a window's upper end, is therefore no sign that it's stable. In the other limit, if its carbon can also become graphite with no barrier, which may be too easy, the precursor alone still stops up to 650 °C in rev-vdW-DF2. Other residues, or fragments that don't reach bare C, can still shut the face, so that is no sign of stability either. Each functional takes free Co(acac)2 at its own lowest spin, with 1 unpaired electron in rev-vdW-DF2, but 3 in r²SCAN+rVV10. On the face they all began from rev-vdW-DF2's spin, so one that favours another may bind it too weakly, by up to several tenths of an eV. Near or below the simulated amounts of O*, DFT's layers rebuild the face or react, so their saturation is unsure, and a real face may go on reacting.", "rev-vdW-DF2": 0.0, "r²SCAN+rVV10": 0.0, "optB88-vdW": 0.0, "RPBE": 0.0}], "agreement": {"margin": 25.0, "all methods but RPBE": {"on_each_member's_sign": {"agree": 0, "disagree": 0, "too_close_to_tell": 3}, "on_each_pair's_order": {"agree": 0, "disagree": 0, "too_close_to_tell": 3}}, "all methods": {"on_each_member's_sign": {"agree": 0, "disagree": 0, "too_close_to_tell": 3}, "on_each_pair's_order": {"agree": 0, "disagree": 0, "too_close_to_tell": 3}}, "r²SCAN+rVV10 against rev-vdW-DF2": {"on_each_member's_sign": {"agree": 0, "disagree": 0, "too_close_to_tell": 3}, "on_each_pair's_order": {"agree": 0, "disagree": 0, "too_close_to_tell": 3}, "mean_difference": 0.0, "mean_absolute_difference_as_percent_of_the_mean_size": null, "mean_absolute_difference_in_changes_between_members_as_percent_of_their_mean_size": null}, "optB88-vdW against rev-vdW-DF2": {"on_each_member's_sign": {"agree": 0, "disagree": 0, "too_close_to_tell": 3}, "on_each_pair's_order": {"agree": 0, "disagree": 0, "too_close_to_tell": 3}, "mean_difference": 0.0, "mean_absolute_difference_as_percent_of_the_mean_size": null, "mean_absolute_difference_in_changes_between_members_as_percent_of_their_mean_size": null}, "RPBE against rev-vdW-DF2": {"on_each_member's_sign": {"agree": 0, "disagree": 0, "too_close_to_tell": 3}, "on_each_pair's_order": {"agree": 0, "disagree": 0, "too_close_to_tell": 3}, "mean_difference": 0.0, "mean_absolute_difference_as_percent_of_the_mean_size": null, "mean_absolute_difference_in_changes_between_members_as_percent_of_their_mean_size": null}}}]}